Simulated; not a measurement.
{"formula": "V2CSe2", "space_group": "R-3m", "property": "Bader charges", "method": {"name": "r²SCAN+rVV10, with Bader's analysis of the density", "program": "our DFT code", "known_error": "In our tests on over 100 crystals, our DFT code's and VASP's mean charges of an element differed by 0.01 e in the median, and by about 0.3 e at most, in perchlorates, where our DFT code's match a calculation with all the electrons."}, "notes": ["A Bader charge is not an oxidation state: in a salt it's usually smaller, and in an alloy it also counts how the atoms share the space.", "Our own script averages the atoms' charges, and gives any maximum of the density on a bond between two like atoms of a non-metal or metalloid to those atoms.", "Electrons between the atoms, as in an electride, count as an atom's unless the density has a maximum there."], "caution": "The crystal's structure or ground state is in some doubt; see the notes after the results.", "structure": {"cell": {"a": 3.12, "c": 26.925}, "sites": [["V", "6c", 0, 0, 0.3724], ["C", "3a", 0, 0, 0], ["Se", "6c", 0, 0, 0.2306]], "relaxed_in": "r²SCAN+rVV10", "starting_structure": "a guess, made by putting other elements into a structure that a learned potential had relaxed, and scaling its cell"}, "values": {"mean_charges_e": {"V": 1.46, "C": -1.76, "Se": -0.58}, "mean_basin_volumes_Å3": {"V": 8.3, "C": 11.4, "Se": 23.8}}, "ground_state": {"method": "r²SCAN+rVV10", "program": "our DFT code", "energy_above_hull_meV_per_atom": 108, "magnetic_order": "antiferromagnetic", "kind_of_order_is_decided_in_this_method": false}, "notes_on_the_results": {"notes": ["The remaining notes are on the crystal's structure and ground state.", "The magnetic order is undecided, since the lowest states are too close to rank with confidence. DFT often gives a metal weak moments that the real one lacks, so this one's may not be real."]}, "run_times": {"this_property": ["Our DFT code, r²SCAN+rVV10 single point with Bader charges (10 atoms, 784 k-points, spin-polarised): 61 s on 16 vCPUs (AMD EPYC)."]}}